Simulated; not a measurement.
{"formula": "LiBi2IrO6", "space_group": "P2_1/c", "property": "orbital make-up of the electronic states", "method": {"name": "r²SCAN, with Löwdin's projections of the states", "program": "our DFT code", "known_error": "In our tests on 61 crystals, our DFT code and VASP agreed within 0.05 eV on a centre and 1 point on a share nine times in ten, but another choice of orbitals often changes a share by 10 to 60% of itself, and typically moves a centre by 0.1 eV, or by 0.3 for an early metal's d and 0.7 for a metal's p."}, "notes": ["Our DFT code projects the states on free atoms' orbitals, made orthogonal by Löwdin's method, and our own script averages over energy, so counts and shares are approximate.", "A shell's centre is the mean energy of the middle 80% of its filled states, over all its element's atoms, and its marks are the means around their 10% and 90% points. Its count includes its share of the bonds, so a formally empty shell has one too.", "What a shell has below the lowest energy that is counted, as in the 2s bands of N, O and F, is left out, so its count can be short.", "Energies are from the valence-band top, and states are counted down to −12 eV, or −17 for Bi 6s. A shell may have gaps between its marks, so its centre is a mean and needn't be a level. Weight in a distant band can pull a mark far out, and the centre too.", "The shares of the highest filled and the lowest empty state are means over any states that are degenerate with them. Those within 0.3 eV can differ, since a flatter band nearby can outweigh that state.", "The rest of the states lies in shells that aren't named, such as most elements' outer s, or in no orbital, as between the atoms. Most metals' empty p shells aren't projected on, so their neighbours' counts and shares take in part of that weight.", "These states are calculated without spin–orbit coupling, which would split Bi 6p and Ir 5d.", "The remaining notes are on the crystal's structure and ground state.", "The magnetic orders were compared without spin–orbit coupling, which is strong on Ir, and can change which is lowest.", "r²SCAN can choose the wrong magnetic order, or give one to a crystal that really has none."], "caution": "The crystal's structure or ground state is in some doubt; see the notes after the results.", "values": {"filled_shells": {"Bi 6s": {"electrons_per_atom": 1.8, "centre_eV": -9.01, "lower_mark_eV": -10.8, "upper_mark_eV": -2.0}, "Bi 6p": {"electrons_per_atom": 1.3, "centre_eV": -4.38, "lower_mark_eV": -6.7, "upper_mark_eV": -1.1}, "Ir 5d": {"electrons_per_atom": 6.4, "centre_eV": -4.13, "lower_mark_eV": -6.8, "upper_mark_eV": -0.4}, "O 2p": {"electrons_per_atom": 4.9, "centre_eV": -3.68, "lower_mark_eV": -6.6, "upper_mark_eV": -1.5}}, "shares_within_0.3_eV_of_the_valence_band_top_percent": {"O 2p": 47, "Ir 5d": 39, "Bi 6p": 8, "Bi 6s": 5, "the rest": 2}, "shares_within_0.3_eV_of_the_conduction_band_bottom_percent": {"Ir 5d": 49, "O 2p": 41, "Bi 6p": 6, "Bi 6s": 2, "the rest": 2}, "shares_of_the_highest_filled_state_percent": {"O 2p": 53, "Ir 5d": 30, "Bi 6p": 8, "Bi 6s": 7, "the rest": 2}, "shares_of_the_lowest_empty_state_percent": {"Ir 5d": 54, "O 2p": 37, "Bi 6p": 6, "Bi 6s": 1, "the rest": 3}}, "structure": {"cell": {"a": 5.474, "b": 5.923, "c": 9.428, "beta": 124.17}, "sites": [["Li", "2a", 0, 0, 0], ["Bi", "4e", 0.2258, 0.0766, 0.7279], ["Ir", "2d", 0.5, 0, 0.5], ["O", "4e", 0.1545, 0.0456, 0.2574], ["O", "4e", 0.2046, 0.668, 0.0232], ["O", "4e", 0.3812, 0.2354, 0.0622]], "relaxed_in": "r²SCAN", "starting_structure": "a guess, made by putting other elements into another crystal's structure, and relaxing or resizing it with learned potentials"}, "ground_state": {"method": "r²SCAN", "program": "our DFT code", "energy_above_hull_meV_per_atom": 7, "magnetic_order": "antiferromagnetic"}, "notes_on_the_results": {"notes": ["The remaining notes are on the crystal's structure and ground state.", "The ground state's band edges weren't searched for again with spin–orbit coupling, so its gap with that may be too wide.", "Without a U, the gap in r²SCAN of a compound with moments on an open d shell can be several times too narrow."]}, "run_times": {"this_property": ["Our DFT code, r²SCAN single point with density of states (40 atoms, 80 k-points, 420-point k-mesh for the density of states, spin-polarised): 4.5 min on 16 vCPUs (Intel Xeon)."]}}